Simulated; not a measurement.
{"property": "local vibrational modes of a defect", "host": "crystalline InGaZnO₄, with Ga and Zn ordered in rows", "formula": "InGaZnO4", "defect": "Sn on a site of In paired with an interstitial O", "symbol": "Sn_In–O_i", "charge": "+1", "space_group_of_the_host": "P2/m", "series": ["Local modes of an interstitial O paired with another defect, in crystalline InGaZnO₄, with Ga and Zn ordered in rows", "Local modes of Sn_In–O_i in crystalline InGaZnO₄, with Ga and Zn ordered in rows, by charge", "Local modes of Sn_In–O_i(+1) across hosts"], "method": "Every value is calculated by DFT, and not measured, in the plane-wave PAW program VASP 6.6.1, and is in the meta-GGA r²SCAN unless it's under another method's name. The cell has 84 sites, on the lattice of r²SCAN in our DFT code, with one mean-value k-point, a cutoff of 500 eV and the PAW files Ga_d_GW, In_d, O_GW_new, Sn_d and Zn_GW. Its charge has a uniform background, and its forces no correction for that. Each run began with a rough one in PBEsol, from neutral atoms, whose mismatch in charge can set off a BRMIX warning there. The form and spin that it starts from were the lowest at this charge in HSE06, in a search of many sites, shapes and spins in our DFT code, on an earlier build, in which this charge is stable for some Fermi levels. That leaves out states whose carrier spreads into the host's bands. Such a search misses a lower form in about 4% of cases. r²SCAN relaxed that start, and moved the light atom (O#1) by ±0.02 Å along three axes. The other force constants began as the perfect supercell's in r²SCAN, with guessed springs for new bonds. Those that a local mode needs were then calculated, by further moves along it, until at least 95% of it lay along calculated moves. That analysis is by our own code. To compare methods, the screened hybrid HSE06 and the GGAs PBEsol and RPBE were each set to relax the defect in that cell, and to move it there along the highest of those modes, up to three (only the highest of a degenerate set), allowing for a small change in their shape. All keep that one lattice. Each method's own would change its values. There is no dispersion term, spin–orbit coupling, temperature or zero-point expansion of the lattice.", "lab_check": "For modes of heavier atoms, r²SCAN passed a check against 45 measured lines in semiconductors, with none in an oxide. It found no mode for one. Its harmonic values of the rest were 2.0% off on average and 9% at worst, and its changes between defects in one host were 8% off, with the right sign in 269 of the 270 that were over 3%. HSE06 was about 2% off, and PBEsol and RPBE 3 to 4% too low. Over both H and heavier atoms, 45 isotope shifts were 4.6% off. Most of the measured lines were read in abstracts, reviews and tables, and no mode in a gap of the host's bands was among them.", "known_error": "In 95 defects in oxides, nitrides and other crystals with wide gaps, a cell of about twice this size changed local modes by 0.5% on average and 2.6% at most, but for one that relaxed otherwise. A 2×2×2 k-mesh changed those of about 120 defects by 0.2% on average and 3% at most. Harder PAW files at 950 eV changed 115 defects' modes by 0.5% on average and 7% at most. Moving every atom changed three defects' by at most 0.2%. A mode near a band's edge can count as local in one cell and not in another, and one can be missed if it's weakly localised, above all in a gap, or if it lies mostly on a displaced neighbour. Under 1,000 cm⁻¹ HSE06's values, which come from its forces, are now and then rough. ", "definitions": "A local mode here lies outside the perfect crystal's phonon bands (over 1% above their top, or in a gap and 2.5% clear of them), and has at least 30% of its kinetic energy on the light atoms and their neighbours. The defect's other atoms may have modes of their own, which are given apart, and only where they were calculated and lie over 2% above the bands. The point group is that of the atoms within about 3 Å of the defect, to 0.05 Å. Modes that it makes degenerate are given as one, at their mean, since the cell's shape and its k-points can split them, and can lower the point group too. Wavenumbers are harmonic unless they're called anharmonic, and are for each element's commonest isotope. Whether a mode shows in infrared absorption or Raman scattering isn't calculated. A light atom's force constants and own wavenumbers are with every other atom held, along its three principal axes, and aren't lines of a spectrum. Its quartiles are those of the wavenumbers among which its kinetic energy along that axis is shared once all atoms move. Inside the host's bands these are rough, since they rest mostly on the perfect crystal's force constants, and are no sharp lines. A small v is a vacancy.", "notes": ["In the search r²SCAN preferred a somewhat different structure, so in r²SCAN this one may be metastable."], "structure_in_r²SCAN": {"shape": "One Sn lies on a 6-fold site of In, with 6 O at 2.04 to 2.14 Å. One O lies 0.77 Å from a 4-fold site of O, with 1 O at 1.44 Å, 1 Ga at 1.90 Å and 1 In at 2.18 Å. Those two atoms are 2.90 Å apart.", "point_group": "C1", "atoms_Å": {"O#1": "0.000 0.000 0.000", "O#2": "1.159 0.651 -0.556", "Ga#3": "0.498 0.228 1.823", "In#4": "-1.176 -0.752 -1.671", "Sn#5": "0.636 2.276 -1.688"}, "largest_force_left_eV/Å": 0.007}, "electrons_in_r²SCAN": {"net_spin_μB": 0, "least_gap_within_one_spin_at_the_k_point_eV": 2.89, "energies_of_other_net_spins_above_it_unrelaxed_eV": {"2 μB": 2.91}}, "top_of_the_host's_phonon_bands_in_r²SCAN": "697 cm⁻¹, from the force constants of a perfect cell of 168 sites. Those lack the long-range field of the longest longitudinal optical waves, which may lie higher, or in a gap. Without that field a gap among the optical bands can also close, and a mode in it then isn't listed.", "local_modes": [{"r²SCAN_wavenumber_cm⁻¹": 999, "degeneracy": 1, "lies": "43% above the host's phonon bands", "motion": "It mainly stretches O#2–O#1.", "shares_of_its_kinetic_energy": {"O#2": 0.54, "O#1": 0.45}, "moves_for_a_longest_of_1": {"O#1": "-0.73 -0.42 0.36", "O#2": "0.74 0.46 -0.49"}, "changes_of_bonds_with_those_moves": {"O#1–O#2": 1.9, "O#1–Ga#3": -0.11, "O#1–In#4": -0.27}, "isotopes_in_r²SCAN": [{"change": "¹⁸O in place of ¹⁶O at O#1", "wavenumber_cm⁻¹": 973, "shift_cm⁻¹": -25.2}, {"change": "¹⁸O in place of ¹⁶O at O#2", "wavenumber_cm⁻¹": 968, "shift_cm⁻¹": -30.5}], "by_method_cm⁻¹": {"r²SCAN": 999, "HSE06": 1089, "PBEsol": 980, "RPBE": 962}, "methods'_range_as_%_of_their_mean": 12.6}], "light_atoms_in_r²SCAN": [{"atom": "O#1", "neighbours_Å": {"O#2": 1.441, "Ga#3": 1.903, "In#4": 2.177}, "principal_axes": [{"axis": "-0.78 -0.46 0.42", "force_constant_eV/Å²": 30.7, "own_wavenumber_cm⁻¹": 723, "quartiles_cm⁻¹": [290, 520, 1000]}, {"axis": "0.37 0.20 0.91", "force_constant_eV/Å²": 20.2, "own_wavenumber_cm⁻¹": 586, "quartiles_cm⁻¹": [560, 590, 650]}, {"axis": "-0.50 0.87 0.02", "force_constant_eV/Å²": 2.3, "own_wavenumber_cm⁻¹": 198, "quartiles_cm⁻¹": [150, 160, 180]}]}], "bonds_by_method_Å": {"O#1–O#2": {"r²SCAN": 1.441, "HSE06": 1.412, "PBEsol": 1.435, "RPBE": 1.451}}, "host_crystal": {"primitive_cell_Å": ["6.6346 0.0248 0.0275", "-1.6479 2.8543 0.0000", "1.6985 0.9806 8.6074"], "supercell_matrices": {"84 sites": [[1, 2, -1], [0, -2, -1], [-1, 2, 0]]}}, "run_times": ["r²SCAN relaxation, force constants and local modes, in VASP, in the small cell (85 atoms): 3,024 s on 16 vCPUs (AMD EPYC).", "HSE06 relaxation and displacements, in VASP, in the small cell (85 atoms): 4,296 s on 32 vCPUs (AMD EPYC).", "PBEsol relaxation and displacements, in VASP, in the small cell (85 atoms): 772 s on 16 vCPUs (AMD EPYC).", "RPBE relaxation and displacements, in VASP, in the small cell (85 atoms): 544 s on 16 vCPUs (AMD EPYC).", "r²SCAN single point at another spin, in VASP, in the small cell (85 atoms): 349 s on 16 vCPUs (AMD EPYC)."]}